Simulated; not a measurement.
{"film": "amorphous In–Sn–Zn oxide (In:Sn:Zn = 3:1:2)", "defect": "an oxygen vacancy", "series": "Oxygen vacancies in amorphous In–Sn–Zn oxide (In:Sn:Zn = 3:1:2), from site to site", "method": "Plane-wave PAW DFT in our DFT code, at the one k-point (¼, ¼, ¼) and at the film's own fixed lattice. r²SCAN found the structures, with the middle of a smooth cutoff at 330 eV in the searches and then at 540 eV. HSE06, DD-PBE0 and HISS are single points at those structures, at 510 eV. DD-PBE0 has 1/ε∞ = 0.251 of exact exchange, by the film's calculated ε∞, and HISS is a double range-separated hybrid. An even number of electrons was relaxed without spin, and then tested for a lower magnetic state in r²SCAN, but in the hybrids only at saddles with a narrow gap. \"HSE06, relaxed\" is no single point, but has each structure converged again in HSE06. At each charge DFT relaxed starting structures about the site, and for a full shell that stayed there a learned potential proposed more. The lowest form at the site was taken, which needn't be the lowest in the cell. Where hops were searched, it then settled, step by step, into any lower minimum that it reaches with its electrons kept, either over less than 0.2 eV or, if that minimum is no hop away, by a way no higher than its lowest hop. Values are for the settled form unless they say otherwise. A vacancy lies at that O site of the perfect film which is left over when all O are matched to those by the least movement, so it can move while trapped electrons stay on some of the same metals. An ionised one often settles at another site, and its main level then includes that move. Annealing, which wasn't done, would let an ionised one find lower sites and the glass close up further about it, and so raise its levels. Where no other start held two electrons, some moved metals or an O by 1 to 3 Å to make room for them, and how fast such a form arises is unknown. A hop moves an O or H by over 1.5 Å to another site, or changes what an H is bonded to. It keeps any trapped electrons at every minimum and saddle on its way, and in r²SCAN has a barrier back of at least 0.15 eV. Its barrier is r²SCAN's highest saddle over the start, with no zero-point energy or correction for images. Where it has several, those within 0.1 eV of that one were tested too, and some lower ones, as where its prefactor is large. Its rate adds the waiting time over any of them that lengthens the wait by a quarter or more in some method. An untested one may still be the slowest. A rate is along that one way, and counts no time in any minimum but the start. A hop's end may fall further. A single hop may be undone, so these aren't the activation energies of diffusion. Climbing-image nudged elastic bands (NEBs) ran towards the likeliest neighbouring minima. A saddle was sought at each hump, and any that converged was relaxed down both sides, until saddles, or NEBs with no hump, joined the two ends, or a few rounds had run. The lowest hops found are given, with each sort of end in turn. Rates are from harmonic transition-state theory with quantum modes and no thermal expansion, times Skodje and Truhlar's tunnelling factor for a parabolic barrier. A prefactor is one saddle's rate divided by exp(−barrier/kT), so it includes the zero-point energy, which the barrier leaves out. Every method's rate has r²SCAN's prefactor, in which any other mode within 15 cm⁻¹ of zero counts as 15. The modes are the whole cell's, at the lower cutoff. Structures and charges are r²SCAN's. A metal counts as bonded to O and to H within 2.65 and 2.45 Å for In, 2.6 and 2.35 Å for Sn and 2.5 and 2.25 Å for Zn. A bond to O is broken or made if it passes that by 0.15 Å on both sides. Coordinates are in Å from the O, the vacant site, the H or the middle of two H.", "film's_making": "The film is modelled by 6 cubic and periodic cells of 145 atoms, with no surface and no hydrogen of their own. They're fully oxidised (In at +3, Sn at +4, Zn at +2), so no cation dopes them, and they have no carriers. A learned potential cooled each from a melt, at 30 K/ps from 1,900 to 700 K, at no pressure. Its cations began mixed at random, and cells so small can't show whether they would separate. r²SCAN relaxed the cells to zero pressure, though a cube keeps a shear stress, mostly of 1 to 2 GPa, and aged them: it put a vacancy (neutral, and +2) or a proton at each O, or a hydride beside each metal atom, relaxed, undid that and relaxed again, and kept forms that were over 0.04 eV lower with no O–O or metal–metal bond. A wider search can still find lower ones. A sputtered or ALD film isn't made so, and its structure may differ.", "known_errors": "A random sample of defects was repeated, across some tens of amorphous oxides of In or Sn with various other cations. At the same structures, 55 r²SCAN barriers differed in VASP by 0.04 eV (root mean square; 5% of their mean). Against the RPA at the same structures, 227 barriers differed by 14% of their mean in r²SCAN, 8% in HSE06, 7% in DD-PBE0 and 18% in HISS (root mean squares). On average r²SCAN's were 7% lower, and HISS's 7% higher. The following tests are of the same methods in amorphous In–Ga–Zn oxides, and not in this film. At 34 sites r²SCAN's search was repeated with twice the effort and another seed. Of their 50 lowest barriers, 37 stayed within 0.05 eV. The rest moved by a median of 24%, and three several-fold, mostly as the defect began in another form. At the full cutoff and with opposite finite differences, 12 hops' r²SCAN prefactors moved by 0.08 of a decade (root mean square; 20%), but the harmonic approximation itself wasn't tested. Converged again in cells eight times as large, in r²SCAN at the lower cutoff, 61 barriers moved by 0.10 eV (root mean square; 12% of their mean), and most where the defect rearranges the film widely. Nine more had saddles whose filled level lay over r²SCAN's conduction edge or within 0.3 eV of it, and at least four of those ionised. Even with their electrons kept at the defect, the nine fell by 25% on average (17% in HSE06 at those structures), and two by over 75%. ", "lab_check": "Nothing that this method gives for defects in this film has been checked against measurements. Against six measured amorphous oxides with Sn or Mg, HSE06's gaps were on average 31% too narrow, and HISS's and DD-PBE0's 12 and 15% off (root mean squares). What follows is of the same method in oxides of In, Ga and Zn alone. We found no measured barrier or rate that is known to be this defect's, so these values are unchecked. Models of films' anneals and transistors' drift that were built on like calculations have missed their tests against measurements.", "cell": {"atoms": "In30 Sn10 Zn20 O85", "side_Å": 12.26, "film's_density_g/cm³": 6.55}, "site": "cell 1, site 113 (InZn3), an O that was chosen at random, apart from its cell's others", "charges": [{"charge": "+2", "start": {"vacant_O_site_in_the_perfect_film,_which_isn't_the_chosen_one": {"its_metals_(and_how_many_O_each_has)": "Zn at 1.97 Å (4 O), In at 2.13 Å (6 O), Zn at 2.17 Å (4 O), In at 2.25 Å (5 O)", "Bader_charge_e": -1.3, "electron's_potential_energy_over_the_mean_at_O_eV": 0.1}}, "search": "23 relaxations at neighbouring places, 44 NEBs and 38 saddles", "hops": [{"hop": "the vacancy moves", "saddles_on_the_way": 1, "film's_change": {"furthest_move": "O by 1.66 Å", "move_over_0.5_Å": "4 O and 1 Zn", "bonds_broken": "1 Sn–O and 2 Zn–O", "bonds_made": "2 In–O"}, "saddle": {"its_unstable_mode_moves_most": "O", "moving_O's_metals": "Zn at 1.92 Å (4 O), In at 1.98 Å (5 O), In at 2.09 Å (5 O)", "atoms_within_3.5_Å_of_the_moving_O_xyz": "O 0.00 0.00 0.00; Zn -1.82 0.34 0.51; In 1.44 -0.67 1.18; In 0.12 0.34 -2.05; O -1.86 -0.29 -1.60; O 2.83 0.53 -0.13; O 0.49 2.61 -1.39; O 0.55 0.31 2.96; In -1.68 -2.33 -1.05; O 1.53 -1.16 -2.43; O -2.25 2.16 0.08; O 1.44 -2.72 0.56; O -2.30 -0.62 2.12; Sn 2.29 2.48 -0.41", "imaginary_wavenumber_cm⁻¹": 94}, "end": {"metals_about_the_emptied_site": "In2SnZn"}, "end_over_the_start_eV": {"r²SCAN": 0.13, "HSE06": 0.17, "DD-PBE0": 0.17, "HISS": 0.13, "HSE06, relaxed": 0.19}, "barrier_eV": {"r²SCAN": 0.36, "HSE06": 0.34, "DD-PBE0": 0.34, "HISS": 0.24, "HSE06, relaxed": 0.36}, "barrier's_range_across_methods": {"eV": 0.12, "percent_of_their_mean": 37}, "zero-point_change_eV": 0.04, "rates": {"100 °C": {"prefactor_THz": 0.44, "log10_of_the_rate_per_second": {"r²SCAN": 6.8, "HSE06": 7.0, "DD-PBE0": 7.0, "HISS": 8.4, "HSE06, relaxed": 6.8}, "range_in_decades": 1.7}, "250 °C": {"prefactor_THz": 0.54, "log10_of_the_rate_per_second": {"r²SCAN": 8.3, "HSE06": 8.4, "DD-PBE0": 8.4, "HISS": 9.4, "HSE06, relaxed": 8.3}, "range_in_decades": 1.2}, "400 °C": {"prefactor_THz": 0.59, "log10_of_the_rate_per_second": {"r²SCAN": 9.1, "HSE06": 9.2, "DD-PBE0": 9.2, "HISS": 10.0, "HSE06, relaxed": 9.1}, "range_in_decades": 0.9}}}, {"hop": "the vacancy moves", "saddles_on_the_way": 2, "at_the_highest": "a rearrangement on the way", "film's_change": {"furthest_move": "O by 3.09 Å", "move_over_0.5_Å": "3 O, 1 In and 5 Zn", "bonds_broken": "2 In–O and 5 Zn–O", "bonds_made": "3 In–O and 3 Zn–O"}, "saddle": {"its_unstable_mode_moves_most": "O", "moving_O's_metals": "Zn at 1.90 Å (4 O), Zn at 2.00 Å (4 O), In at 2.29 Å (6 O)", "atoms_within_3.5_Å_of_the_moving_O_xyz": "O 0.00 0.00 0.00; Zn -1.73 -0.46 0.66; Zn 1.16 0.41 1.58; In -0.15 0.02 -2.28; Zn -0.09 -2.62 -0.16; O -1.71 1.50 -1.44; In -0.51 2.69 0.01; O 2.79 -0.24 0.90; O 0.01 -2.18 -2.00; O 1.11 2.39 1.36; Zn 2.86 0.05 -1.02; O -1.95 -2.54 0.31; O 1.87 0.45 -2.65; O -2.40 0.52 2.31; O -0.89 -1.81 2.71", "imaginary_wavenumber_cm⁻¹": 116}, "end": {"metals_about_the_emptied_site": "In2Zn"}, "end_over_the_start_eV": {"r²SCAN": 0.46, "HSE06": 0.59, "DD-PBE0": 0.59, "HISS": 0.68, "HSE06, relaxed": 0.56}, "barrier_eV": {"r²SCAN": 0.73, "HSE06": 1.0, "DD-PBE0": 0.99, "HISS": 1.22, "HSE06, relaxed": 1.0}, "barrier's_range_across_methods": {"eV": 0.49, "percent_of_their_mean": 50}, "zero-point_change_eV": -0.07, "other_saddles_that_slow_it": [{"over_r²SCAN's_highest_eV": {"r²SCAN": -0.13, "HSE06": -0.3, "DD-PBE0": -0.3, "HISS": -0.4}, "imaginary_wavenumber_cm⁻¹": 108, "zero-point_change_eV": -0.04, "prefactor_THz": {"100 °C": 6.0, "250 °C": 5.2, "400 °C": 5.0}}], "rates": {"100 °C": {"prefactor_THz": 50.0, "log10_of_the_rate_per_second": {"r²SCAN": 3.8, "HSE06": 0.2, "DD-PBE0": 0.3, "HISS": -2.7, "HSE06, relaxed": 0.1}, "range_in_decades": 6.6}, "250 °C": {"prefactor_THz": 38.0, "log10_of_the_rate_per_second": {"r²SCAN": 6.4, "HSE06": 4.0, "DD-PBE0": 4.0, "HISS": 1.9, "HSE06, relaxed": 3.9}, "range_in_decades": 4.6}, "400 °C": {"prefactor_THz": 34.0, "log10_of_the_rate_per_second": {"r²SCAN": 7.8, "HSE06": 6.1, "DD-PBE0": 6.1, "HISS": 4.4, "HSE06, relaxed": 6.0}, "range_in_decades": 3.4}}, "notes": ["Its rates count the other saddle given too, while the barrier and the prefactor beside them are those of r²SCAN's highest alone. A height over it is from single points at both saddles, as the search left them, with spin tested only at a narrow gap. Relaxed HSE06 takes HSE06's."]}, {"hop": "the vacancy moves", "saddles_on_the_way": 3, "film's_change": {"furthest_move": "O by 2.31 Å", "move_over_0.5_Å": "11 O, 4 Zn and 1 In", "bonds_broken": "3 In–O, 1 Sn–O and 7 Zn–O", "bonds_made": "4 In–O and 7 Zn–O"}, "saddle": {"its_unstable_mode_moves_most": "O", "moving_O's_metals": "Zn at 1.88 Å (4 O), Zn at 2.06 Å (4 O), In at 2.37 Å (5 O)", "atoms_within_3.5_Å_of_the_moving_O_xyz": "O 0.00 0.00 0.00; Zn -0.02 1.57 -1.04; Zn 0.48 0.10 2.00; In -0.09 -1.39 -1.92; In 2.79 0.45 -0.26; O 2.01 1.23 1.60; O -0.01 -2.86 -0.44; O -0.14 0.56 -2.84; O 0.94 -1.84 2.14; O -2.83 0.64 -0.96; Sn -2.85 0.43 1.11; O 1.98 1.84 -1.71; O -2.60 -1.56 1.09; O 2.68 -1.59 -0.84; In -0.93 -2.66 1.58; Zn 1.85 -2.68 0.52", "imaginary_wavenumber_cm⁻¹": 95}, "end": {"metals_about_the_emptied_site": "SnZn2"}, "end_over_the_start_eV": {"r²SCAN": 0.42, "HSE06": 0.28, "DD-PBE0": 0.28, "HISS": 0.1, "HSE06, relaxed": 0.28}, "barrier_eV": {"r²SCAN": 0.84, "HSE06": 0.92, "DD-PBE0": 0.92, "HISS": 1.01, "HSE06, relaxed": 0.93}, "barrier's_range_across_methods": {"eV": 0.17, "percent_of_their_mean": 18}, "zero-point_change_eV": -0.02, "other_saddles_that_slow_it": [{"over_r²SCAN's_highest_eV": {"r²SCAN": -0.02, "HSE06": -0.19, "DD-PBE0": -0.19, "HISS": -0.38}, "imaginary_wavenumber_cm⁻¹": 50, "zero-point_change_eV": 0.05, "prefactor_THz": {"100 °C": 0.1, "250 °C": 0.13, "400 °C": 0.14}}, {"over_r²SCAN's_highest_eV": {"r²SCAN": -0.08, "HSE06": -0.17, "DD-PBE0": -0.17, "HISS": -0.29}, "imaginary_wavenumber_cm⁻¹": 60, "zero-point_change_eV": 0.03, "prefactor_THz": {"100 °C": 0.27, "250 °C": 0.31, "400 °C": 0.33}}], "rates": {"100 °C": {"prefactor_THz": 26.0, "log10_of_the_rate_per_second": {"r²SCAN": 0.0, "HSE06": 0.7, "DD-PBE0": 0.6, "HISS": -0.2, "HSE06, relaxed": 0.5}, "range_in_decades": 0.9}, "250 °C": {"prefactor_THz": 25.0, "log10_of_the_rate_per_second": {"r²SCAN": 3.2, "HSE06": 3.8, "DD-PBE0": 3.8, "HISS": 3.6, "HSE06, relaxed": 3.6}, "range_in_decades": 0.6}, "400 °C": {"prefactor_THz": 25.0, "log10_of_the_rate_per_second": {"r²SCAN": 5.0, "HSE06": 5.4, "DD-PBE0": 5.4, "HISS": 5.6, "HSE06, relaxed": 5.3}, "range_in_decades": 0.6}}, "notes": ["Its rates count the other saddles given too, while the barrier and the prefactor beside them are those of r²SCAN's highest alone. A height over it is from single points at both saddles, as the search left them, with spin tested only at a narrow gap. Relaxed HSE06 takes HSE06's."]}]}, {"charge": "0", "start": {"vacant_O_site_in_the_perfect_film": {"its_metals_(and_how_many_O_each_has)": "Zn at 1.89 Å (4 O), Zn at 1.92 Å (4 O), Zn at 1.95 Å (5 O), In at 2.26 Å (6 O)", "Bader_charge_e": -1.28, "electron's_potential_energy_over_the_mean_at_O_eV": 0.16}, "trapped_electrons": {"of_the_highest_filled_level": "Zn with 3 O has 16% (and gains 0.46 e), Zn with 4 O has 13% (and gains 0.40 e), Zn with 3 O has 12% (and gains 0.30 e)", "closest_of_those_metals": "Zn–Zn at 2.56 Å, against 3.11 in the perfect film"}}, "search": "14 relaxations at neighbouring places, 12 NEBs and 10 saddles", "ionising": "It can give electrons to the conduction band. In r²SCAN the lowest such way found has its top 0.29 eV over the start. That is only an upper bound, and has no rate, since the band lies well over its true edge at this k-point.", "hops": "None with a converged saddle and its electrons trapped all the way was found within about 3.5 eV, which doesn't show that there is none.", "notes": ["The search went on past any minimum in which its electrons stayed on the same two metals, or in the same lone pair of a Sn, Sb or Ge, and counted that as its own site."]}], "note_on_the_runs": "A run of rough relaxations has up to four, with the time of all and the steps of the longest.", "run_times": ["rough r²SCAN relaxations of a search, in our DFT code, 11 runs (144 atoms): 102 to 1,077 s each on 4 vCPUs (AMD EPYC, Intel Xeon).", "rough r²SCAN bands, with their saddles and descents, in our DFT code, 56 runs (144 atoms): 120 to 4,487 s each on 4 vCPUs (AMD EPYC, Intel Xeon).", "r²SCAN saddle search and single point, in our DFT code, 3 runs (144 atoms): 231 to 747 s each on 8 vCPUs (AMD EPYC, Intel Xeon).", "single points in HSE06, DD-PBE0, HISS, with the search for lower states, in our DFT code, 6 runs (144 atoms): 37 to 47 s each on one H100.", "HSE06 saddle search and single point, in our DFT code, 3 runs (144 atoms): 26 to 35 s each on one H100.", "r²SCAN relaxation and single point, in our DFT code, 4 runs (144 atoms): 186 to 419 s each on 8 vCPUs (AMD EPYC, Intel Xeon).", "HSE06 relaxation and single point, in our DFT code, 3 runs (144 atoms): 21 to 27 s each on one H100.", "the whole cell's rough r²SCAN force constants, by finite differences, in our DFT code, 7 runs (144 atoms): 128 to 216 s each on one H100.", "single points in r²SCAN, HSE06, DD-PBE0, HISS, with the search for lower states, in our DFT code, 5 runs (144 atoms): 36 to 71 s each on one H100."]}